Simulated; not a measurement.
{"formula": "Mg2Rh5B3", "space_group": "P4/mbm", "property": "Bader charges", "method": {"name": "r²SCAN, with Bader's analysis of the density", "program": "our DFT code", "known_error": "In our tests on over 100 crystals, our DFT code's and VASP's mean charges of an element differed by 0.01 e in the median, and by about 0.3 e at most, in perchlorates, where our DFT code's match a calculation with all the electrons."}, "notes": ["Sites are numbered by element in the order of the structure's list, and are given only where an element's atoms differ by 0.05 e or more.", "A Bader charge is not an oxidation state: in a salt it's usually smaller, and in an alloy it also counts how the atoms share the space.", "Our own script averages the atoms' charges, and gives any maximum of the density on a bond between two like atoms of a non-metal or metalloid to those atoms.", "Electrons between the atoms, as in an electride, count as an atom's unless the density has a maximum there."], "structure": {"cell": {"a": 9.062, "c": 2.836}, "sites": [["Mg", "4g", 0.174, 0.674, 0], ["Rh", "2c", 0, 0.5, 0.5], ["Rh", "8j", 0.07, 0.2011, 0.5], ["B", "2a", 0, 0, 0], ["B", "4g", 0.3697, 0.8697, 0]], "relaxed_in": "r²SCAN", "starting_structure": "a guess, made by putting other elements into another crystal's structure, and relaxing or resizing it with learned potentials"}, "values": {"mean_charges_e": {"Mg": 1.63, "Rh": -0.6, "B": -0.09}, "charges_of_unlike_sites_e": {"Rh1": -0.77, "Rh2": -0.56}, "mean_basin_volumes_Å3": {"Mg": 5.0, "Rh": 16.6, "B": 7.8}}, "ground_state": {"method": "r²SCAN", "program": "our DFT code", "energy_above_hull_meV_per_atom": 0, "magnetic_order": "none"}, "run_times": {"this_property": ["Our DFT code, r²SCAN single point with Bader charges (20 atoms, 384 k-points): 26 s on 16 vCPUs (Intel Xeon)."]}}